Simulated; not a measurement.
{"series": "Competing phases: a (101) superlattice of rutile TiO₂ and SnO₂, stress-free", "what_changes": "the number of planes of each", "about": "These values are gathered from the members' own records, and the series may have further members that aren't given here. A pair of members is compared in the methods that have both. The methods disagree on it if two put it in opposite orders, each by more than any stated margin, and it's otherwise too close to tell if one is within that margin. Signs are counted likewise. A percentage is null where the mean size is within the margin. Agreement between methods doesn't show that they're right.", "quantities": [{"quantity": "its energy over the compounds into which it could split, in meV per formula unit", "methods_and_checks": ["DFT in VASP at 0 K, in small ordered cells, from structures that the learned potential PET-MAD proposed. Each functional has its own relaxations, but for HSE06, which is on the r²SCAN+rVV10 structures. For such cells it has no check against measurements."], "members": [{"member": "3 and 1", "r²SCAN+rVV10": 55.5, "PBEsol": 56.6, "LDA": 64.3, "HSE06": 54.3}, {"member": "2 and 1", "r²SCAN+rVV10": 68.1, "PBEsol": 68.7, "LDA": 79.8, "HSE06": 64.2}, {"member": "1 and 1", "r²SCAN+rVV10": 115.2, "PBEsol": 122.3, "LDA": 132.9, "HSE06": 114.2}, {"member": "2 and 2", "r²SCAN+rVV10": 58.9, "PBEsol": 58.8, "LDA": 69.2, "HSE06": 55.6}, {"member": "1 and 3", "r²SCAN+rVV10": 63.7, "PBEsol": 67.2, "LDA": 73.2, "HSE06": 63.8}], "agreement": {"margin": 1.5, "all methods": {"on_each_member's_sign": {"agree": 5, "disagree": 0}, "on_each_pair's_order": {"agree": 8, "disagree": 0, "too_close_to_tell": 2}}, "PBEsol against r²SCAN+rVV10": {"on_each_member's_sign": {"agree": 5, "disagree": 0}, "on_each_pair's_order": {"agree": 9, "disagree": 0, "too_close_to_tell": 1}, "mean_difference": 2.44, "mean_absolute_difference_as_percent_of_the_mean_size": 3.4, "mean_absolute_difference_in_changes_between_members_as_percent_of_their_mean_size": 13.5}, "LDA against r²SCAN+rVV10": {"on_each_member's_sign": {"agree": 5, "disagree": 0}, "on_each_pair's_order": {"agree": 10, "disagree": 0}, "mean_difference": 11.6, "mean_absolute_difference_as_percent_of_the_mean_size": 16.0, "mean_absolute_difference_in_changes_between_members_as_percent_of_their_mean_size": 15.6}, "HSE06 against r²SCAN+rVV10": {"on_each_member's_sign": {"agree": 5, "disagree": 0}, "on_each_pair's_order": {"agree": 8, "disagree": 0, "too_close_to_tell": 2}, "mean_difference": -1.86, "mean_absolute_difference_as_percent_of_the_mean_size": 2.6, "mean_absolute_difference_in_changes_between_members_as_percent_of_their_mean_size": 8.0}}}]}